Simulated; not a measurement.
{"formula": "InMo4S8", "space_group": "F-43m", "property": "effective masses", "method": {"name": "r²SCAN without spin–orbit coupling or phonons, as the bare bands' conductivity masses, averaged over each edge's carriers at 300 K", "program": "The DFT code and BoltzTraP2 26.3.1", "known_error": "We have no test on magnets or on bands as narrow as its electrons' and holes', whose masses depend strongly on the functional, and whose real carriers often hop as small polarons."}, "notes": ["The distance to the next band is the least at one k-point, among the states within 0.1 eV of the edge.", "A density-of-states mass is that of one band with both spins which would hold as many carriers.", "Spin–orbit coupling on its heavy atoms can change the masses markedly.", "The moments are held in their order, which a real crystal may have lost at 300 K. Another order, even of nearly the same energy, can halve or double a heavy mass.", "Coordinates of k are in the reciprocal axes of the conventional cell.", "The remaining notes are on the crystal's structure and ground state.", "r²SCAN can choose the wrong magnetic order, or give one to a crystal that really has none."], "caution": "Some of these results are doubtful; see the notes after them.", "structure": {"cell": {"a": 9.938}, "sites": [["In", "4a", 0, 0, 0], ["Mo", "16e", 0.3989, 0.3989, 0.3989], ["S", "16e", 0.1407, 0.1407, 0.1407], ["S", "16e", 0.6313, 0.6313, 0.6313]], "relaxed_in": "r²SCAN", "starting_structure": "a guess, made by putting other elements into a known structure and scaling its cell"}, "values": {"electron_mass_mₑ": 19, "electron_density_of_states_mass_mₑ": 12, "effective_density_of_conduction_states_at_300_K_per_cm3": 1.1e+21, "conduction_bottom_at": "near k = (0.8, 0.5, 0.2)", "distance_to_the_next_conduction_band_of_its_spin_eV": 0.84, "distance_to_the_conduction_bottom_of_the_other_spin_eV": 0.79, "hole_mass_mₑ": 7.4, "hole_density_of_states_mass_mₑ": 11, "effective_density_of_valence_states_at_300_K_per_cm3": 8.7e+20, "valence_top_at": "near k = (0.8, 0.5, 0.2)", "distance_to_the_next_valence_band_of_its_spin_eV": 0.02, "distance_to_the_valence_top_of_the_other_spin_eV": 0.05}, "ground_state": {"method": "r²SCAN", "program": "dft", "energy_above_hull_meV_per_atom": 15, "magnetic_order": "ferromagnetic", "kind_of_order_is_decided_in_this_method": false}, "notes_on_the_results": {"notes": ["The masses are averaged over domains.", "The gap of these bands, 0.44 eV, is well under HSE06's, 1.11, but HSE06 can overstate the gaps of such compounds, so either may be the nearer.", "The real crystal may be a metal, without these band edges.", "The remaining notes are on the crystal's structure and ground state.", "The magnetic order is undecided, since the lowest states are too close to rank with confidence.", "A distortion to a lower symmetry strains the crystal by up to 1.3% and shifts atoms by up to 0.05 Å, which is averaged out in the structure that is given. Before that averaging, 3/4 of Mo has 6 S at 2.34 to 2.63 Å and 1/4 has 6 S (3 at 2.36 and 3 at 2.64 Å). Without that distortion it may have no gap.", "In r²SCAN, a gap as narrow as this crystal's is often half the real one, or less.", "The search for the ground state also went on from the structure and moments of another calculation of this crystal, which had ended lower than its usual starts, and whose times aren't counted here. That calculation began from its own structure, in space group F-43m, which may have been a measured one."]}, "run_times": {"this_property": ["r²SCAN single point with band energies, 7 runs (13 atoms, 196 k-points, spin-polarised): from 30 s (bands at 2 k-points) to 4.2 min (bands at 320 k-points) on 4 vCPUs (Intel Xeon), summing to 14 min.", "BoltzTraP2, band interpolation and Boltzmann transport (13 atoms, 6 bands, 319 irreducible k-points): 16 s on 4 vCPUs (AMD EPYC).", "Together these used 56 vCPU-minutes."]}}